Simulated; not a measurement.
{"subject": "Diffusion of the Cu vacancy along the coincidence interface of Al-terminated θ-CuAl2(001) with Ta-terminated WC-type TaN(0001)", "series": ["Vacancies, alone or with a guest, diffusing along the coincidence interface of Al-terminated θ-CuAl2(001) with Ta-terminated WC-type TaN(0001), in which the moving element changes", "Diffusion of the Cu vacancy along interfaces of CuAl2 (θ phase), in which the liner or cap changes"], "method": "Plane-wave PAW r²SCAN, at a cutoff of 510 eV, with no spin–orbit coupling, zero-point energy, tunnelling or entropy. The periodic cell has 198 sites and one defect, 8.5 Å from its images. Its size is fixed, as are the atoms at its second interface, 13.0 Å away through the CuAl2 and 11.0 Å on the other side. The perfect crystal's cell has 96 sites, and meshes that are about as dense. A learned potential proposed the defect's forms and the hops between them, some of several atoms at once, from 4.5 Å into the CuAl2, where heights are negative, to 1.0 Å beyond the interface. An optimiser of ours then relaxed on r²SCAN's forces the forms that might be lowest, and the forms and saddles of the lowest routes, aiming at 0.03 eV/Å, on 4 k-points and with a Gaussian smearing of 0.25 eV. Those runs had no spin. For some lesser hop it found only a path that stays under the route's top, and no saddle. Hops in which atoms pass from site to site in a ring round the cell, or that take an antisite about half its width from the rest of the defect, were left out. Each relaxed hop was traced from end to end, in steps that move no atom by more than about 1 Å, so a short one may have no points but its ends and its top. No frequencies were calculated. Each energy is a single point on 22 k-points, with a search for lower electronic states, extrapolated from a smearing of 0.15 eV. There the program solves a few k-points and interpolates to the rest, and the search's trials take a coarser mesh. The other methods are such single points on r²SCAN's deciding structures, on 22 k-points, scaled to their own volume of CuAl2: PBEsol (480 eV, lengths × 1.0011) and RPBE (480 eV, lengths × 1.0199). Lengths, charges and moments are r²SCAN's. A route is a chain of hops that carries the defect on without end, at least partly along the named direction, and its migration barrier is its highest point over that defect's lowest form. Either element could hop into the vacancy, making antisites near it (up to three in the search's starts), so the defect is any such group that lacks one Cu atom, and it travels whole. Routes that need a second vacancy are left out. The clean interface has the crystal's composition, and a strongly bound defect may mean that a real one doesn't. Each migration barrier counts from the lowest state in its own cell, so where the interface binds the mover it can have a higher one than the crystal and still carry more.", "known_errors": "In random cases without a gap, a second search, twice as hard and on another potential, changed the easiest direction's value by 0.03 eV on average (2% of the mean value), and by over 0.1 eV in 4 of 32, and the other direction's by 0.02 eV on average (1% of the mean value), and by over 0.1 eV in 3 of 32. In tests, mostly of metals' grain boundaries, a new search in a cell of about twice the area changed the easiest direction's value by 0.15 eV on average (8% of the mean value), and by over 0.1 eV in 7 of 12, and the other direction's by 0.13 eV on average (6% of the mean value), and by over 0.1 eV in 3 of 11. One ordered boundary or interface at 0 K isn't a real one, which is more disordered and has many routes. ", "lab_check": "This sort missed its lab check, of activation energies along wires' interfaces. Differences between liners or caps were off by 0.39 eV, or 128% of their measured size. Real liners and caps are often amorphous, and ours are crystals.", "clean_interface": {"method": "r²SCAN", "surface_cells_of_wire_and_partner": [3, 15], "angle_between_their_shortest_lattice_vectors_deg": 15.0, "wire_strain_percent": 0, "partner_principal_strains_percent": [0.1, -3.7], "wire_thickness_A": 13.0, "partner_thickness_A": 11.0, "wire_atoms_in_a_full_layer": 18, "wire_atoms_added_at_the_interface": 3, "wires_outer_layers": [{"atoms": 15, "spacing_from_the_partners_first_layer_A": 2.29}], "pairs_across_the_interface": {"Al-N": {"shortest_A": 3.65}, "Al-Ta": {"shortest_A": 2.73, "within_3.49_A": {"pairs_per_nm2": 41.7, "mean_A": 2.83}}, "Cu-Ta": {"shortest_A": 4.0}}, "work_of_parting_one_layer_within_the_wire_J_m2": 2.36, "found_by": "learned potentials' searches over translations and the number of the wire's formula units, with the lowest forms relaxed in r²SCAN. The orientation and termination were chosen, and the interface was kept sharp.", "antisites": "Unlike atoms of the wire have changed places beside the clean interface, so some may lie on the other element's sites. Sites here are named by their atoms in the clean cell. So a guest or vacancy in such an atom's place is really on the other sublattice, and its binding includes that antisite's removal, while the other element in its place restores the crystal's order."}, "in_the_perfect_crystal": [{"defect": "the Cu vacancy", "searched": {"PET-MAD": {"starts": 156, "forms": 106, "paths": 34}, "r²SCAN": {"forms": 8, "paths": 1}}, "forms": [{"form": "A", "emptiest_Cu_site_before_it_was_emptied": {"neighbours_A": {"Cu": [2.4, 2.4], "Al": [2.56, 2.56, 2.56, 2.56, 2.56, 2.56, 2.56, 2.56]}, "next_atom_beyond_those_A": 4.24, "Voronoi_volume_A3": 12.1}, "nearest_atom_to_that_site_now_A": 2.33, "over_the_lowest_form_eV": {"r²SCAN": 0.0}}, {"form": "B", "antisites": ["Al on Cu, 2.6 Å from the empty site"], "element_of_the_empty_site": "Al", "emptiest_Al_site_before_it_was_emptied": {"neighbours_A": {"Cu": [2.56, 2.56, 2.56, 2.56], "Al": [2.7, 2.85, 2.85, 3.07, 3.07, 3.07, 3.07, 3.19, 3.19, 3.19, 3.19]}, "next_atom_beyond_those_A": 4.24, "Voronoi_volume_A3": 15.6}, "nearest_atom_to_that_site_now_A": 2.33, "over_the_lowest_form_eV": {"r²SCAN": 0.74}}, {"form": "C", "antisites": ["Al on Cu, 4.2 Å from the empty site"], "element_of_the_empty_site": "Al", "emptiest_Al_site_before_it_was_emptied": {"neighbours_A": {"Cu": [2.56, 2.56, 2.56, 2.56], "Al": [2.7, 2.85, 2.85, 3.07, 3.07, 3.07, 3.07, 3.19, 3.19, 3.19, 3.19]}, "next_atom_beyond_those_A": 4.24, "Voronoi_volume_A3": 15.6}, "nearest_atom_to_that_site_now_A": 2.5, "over_the_lowest_form_eV": {"r²SCAN": 1.03}}, {"form": "D", "antisites": ["Al on Cu, 2.6 Å from the empty site", "Al on Cu, 2.6 Å from the empty site", "Cu on Al, 2.9 Å from the empty site"], "element_of_the_empty_site": "Al", "emptiest_Al_site_before_it_was_emptied": {"neighbours_A": {"Cu": [2.56, 2.56, 2.56, 2.56], "Al": [2.7, 2.85, 2.85, 3.07, 3.07, 3.07, 3.07, 3.19, 3.19, 3.19, 3.19]}, "next_atom_beyond_those_A": 4.24, "Voronoi_volume_A3": 15.6}, "nearest_atom_to_that_site_now_A": 2.0, "over_the_lowest_form_eV": {"r²SCAN": 1.03}}, {"form": "E", "antisites": ["Al on Cu, 4.2 Å from the empty site", "Cu on Al, 2.6 Å from the empty site"], "element_of_the_empty_site": "Cu", "emptiest_Cu_site_before_it_was_emptied": {"neighbours_A": {"Cu": [2.4, 2.4], "Al": [2.56, 2.56, 2.56, 2.56, 2.56, 2.56, 2.56, 2.56]}, "next_atom_beyond_those_A": 4.24, "Voronoi_volume_A3": 12.1}, "nearest_atom_to_that_site_now_A": 2.33, "over_the_lowest_form_eV": {"r²SCAN": 1.11}}, {"form": "F", "antisites": ["Al on Cu, 4.2 Å from the empty site", "Cu on Al, 4.2 Å from the empty site"], "element_of_the_empty_site": "Cu", "emptiest_Cu_site_before_it_was_emptied": {"neighbours_A": {"Cu": [2.4, 2.4], "Al": [2.56, 2.56, 2.56, 2.56, 2.56, 2.56, 2.56, 2.56]}, "next_atom_beyond_those_A": 4.24, "Voronoi_volume_A3": 12.1}, "nearest_atom_to_that_site_now_A": 2.33, "over_the_lowest_form_eV": {"r²SCAN": 1.13}}], "main_hops": [{"hop": 1, "between_forms": ["A", "A"], "atoms_that_move_A": [["Cu", 2.26]], "Cu_at_the_top": {"neighbours_A": {"Al": [2.42, 2.42, 2.42, 2.42]}, "next_atom_beyond_those_A": 3.14, "Voronoi_volume_A3": 15.7, "Bader_charge_e": -1.63}, "top_over_its_two_ends_eV": {"r²SCAN": [0.84, 0.84]}, "top_over_the_lowest_form_eV": {"r²SCAN": 0.84}}], "lowest_route_in_any_direction": {"hops_in_a_repeat": 2, "repeat_A": 4.8, "highest_hop": 1, "migration_barrier_eV": {"r²SCAN": 0.84, "PBEsol": 0.78, "RPBE": 0.66}}}], "at_the_interface": [{"defect": "the Cu vacancy", "searched": {"PET-MAD": {"starts": 791, "forms": 311, "paths": 523}, "r²SCAN": {"forms": 16, "paths": 7, "further_tops_looked_at": 2}}, "forms": [{"form": "A", "emptiest_Cu_site_before_it_was_emptied": {"height_A": -2.99, "neighbours_A": {"Cu": [2.31, 2.55], "Al": [2.41, 2.44, 2.48, 2.53, 2.53, 2.56, 2.57]}, "next_atom_beyond_those_A": 3.69, "Voronoi_volume_A3": 12.4}, "nearest_atom_to_that_site_now_A": 1.98, "over_the_lowest_form_eV": {"r²SCAN": 0.0}}, {"form": "B", "emptiest_Cu_site_before_it_was_emptied": {"height_A": -3.0, "neighbours_A": {"Al": [2.36, 2.51, 2.53, 2.56, 2.58, 2.69], "Cu": [2.36, 2.44, 2.59]}, "next_atom_beyond_those_A": 3.45, "Voronoi_volume_A3": 13.0}, "nearest_atom_to_that_site_now_A": 2.13, "over_the_lowest_form_eV": {"r²SCAN": 0.03}}, {"form": "C", "atoms_between_sites": ["Al"], "element_of_the_empty_site": "Al", "emptiest_Al_site_before_it_was_emptied": {"height_A": -3.96, "neighbours_A": {"Cu": [2.48, 2.53, 2.54, 2.7, 2.74], "Al": [2.64, 2.72, 2.81, 2.87, 3.12, 3.12, 3.13]}, "next_atom_beyond_those_A": 3.73, "Voronoi_volume_A3": 15.2}, "nearest_atom_to_that_site_now_A": 1.8, "over_the_lowest_form_eV": {"r²SCAN": 0.05}}, {"form": "D", "emptiest_Cu_site_before_it_was_emptied": {"height_A": -3.0, "neighbours_A": {"Al": [2.36, 2.51, 2.53, 2.56, 2.58, 2.69], "Cu": [2.36, 2.44, 2.59]}, "next_atom_beyond_those_A": 3.45, "Voronoi_volume_A3": 13.0}, "nearest_atom_to_that_site_now_A": 2.04, "over_the_lowest_form_eV": {"r²SCAN": 0.06}}, {"form": "E", "antisites": ["Al on Cu, 2.5 Å from the empty site"], "atoms_between_sites": ["Al", "Al", "Cu"], "element_of_the_empty_site": "Al", "emptiest_Al_site_before_it_was_emptied": {"height_A": -3.96, "neighbours_A": {"Cu": [2.48, 2.53, 2.54, 2.7, 2.74], "Al": [2.64, 2.72, 2.81, 2.87, 3.12, 3.12, 3.13]}, "next_atom_beyond_those_A": 3.73, "Voronoi_volume_A3": 15.2}, "nearest_atom_to_that_site_now_A": 1.93, "host_atoms_well_off_their_sites": 1, "over_the_lowest_form_eV": {"r²SCAN": 0.21}}, {"form": "F", "emptiest_Cu_site_before_it_was_emptied": {"height_A": -3.0, "neighbours_A": {"Al": [2.36, 2.51, 2.53, 2.56, 2.58, 2.69], "Cu": [2.36, 2.44, 2.59]}, "next_atom_beyond_those_A": 3.45, "Voronoi_volume_A3": 13.0}, "nearest_atom_to_that_site_now_A": 2.12, "host_atoms_well_off_their_sites": 1, "over_the_lowest_form_eV": {"r²SCAN": 0.23}}, {"form": "G", "antisites": ["Al on Cu, 2.4 Å from the empty site"], "atoms_between_sites": ["Cu", "Cu"], "element_of_the_empty_site": "Cu", "emptiest_Cu_site_before_it_was_emptied": {"height_A": -3.0, "neighbours_A": {"Al": [2.36, 2.51, 2.53, 2.56, 2.58, 2.69], "Cu": [2.36, 2.44, 2.59]}, "next_atom_beyond_those_A": 3.45, "Voronoi_volume_A3": 13.0}, "nearest_atom_to_that_site_now_A": 2.04, "host_atoms_well_off_their_sites": 2, "over_the_lowest_form_eV": {"r²SCAN": 0.26}}, {"form": "H", "emptiest_Cu_site_before_it_was_emptied": {"height_A": -2.9, "neighbours_A": {"Al": [2.38, 2.41, 2.44, 2.46, 2.46, 2.53, 2.53], "Cu": [2.44]}, "next_atom_beyond_those_A": 3.59, "Voronoi_volume_A3": 12.9}, "nearest_atom_to_that_site_now_A": 2.04, "over_the_lowest_form_eV": {"r²SCAN": 0.32}}, {"form": "I", "emptiest_Cu_site_before_it_was_emptied": {"height_A": -3.0, "neighbours_A": {"Al": [2.36, 2.51, 2.53, 2.56, 2.58, 2.69], "Cu": [2.36, 2.44, 2.59]}, "next_atom_beyond_those_A": 3.45, "Voronoi_volume_A3": 13.0}, "nearest_atom_to_that_site_now_A": 1.64, "host_atoms_well_off_their_sites": 2, "over_the_lowest_form_eV": {"r²SCAN": 0.44}}, {"form": "J", "emptiest_Cu_site_before_it_was_emptied": {"height_A": -2.9, "neighbours_A": {"Al": [2.38, 2.41, 2.44, 2.46, 2.46, 2.53, 2.53], "Cu": [2.44]}, "next_atom_beyond_those_A": 3.59, "Voronoi_volume_A3": 12.9}, "nearest_atom_to_that_site_now_A": 1.93, "host_atoms_well_off_their_sites": 3, "over_the_lowest_form_eV": {"r²SCAN": 0.81}}, {"form": "K", "antisites": ["Al on Cu, 2.5 Å from the empty site"], "atoms_between_sites": ["Al", "Al", "Al", "Al", "Cu"], "element_of_the_empty_site": "Al", "emptiest_Al_site_before_it_was_emptied": {"height_A": -3.96, "neighbours_A": {"Cu": [2.48, 2.53, 2.54, 2.7, 2.74], "Al": [2.64, 2.72, 2.81, 2.87, 3.12, 3.12, 3.13]}, "next_atom_beyond_those_A": 3.73, "Voronoi_volume_A3": 15.2}, "nearest_atom_to_that_site_now_A": 2.26, "host_atoms_well_off_their_sites": 2, "over_the_lowest_form_eV": {"r²SCAN": 0.82}}, {"form": "L", "antisites": ["Al on Cu, 4.4 Å from the empty site"], "atoms_between_sites": ["Al", "Al", "Cu"], "element_of_the_empty_site": "Cu", "emptiest_Cu_site_before_it_was_emptied": {"height_A": -2.9, "neighbours_A": {"Al": [2.38, 2.41, 2.44, 2.46, 2.46, 2.53, 2.53], "Cu": [2.44]}, "next_atom_beyond_those_A": 3.59, "Voronoi_volume_A3": 12.9}, "nearest_atom_to_that_site_now_A": 2.11, "host_atoms_well_off_their_sites": 1, "over_the_lowest_form_eV": {"r²SCAN": 0.86}}], "main_hops": [{"hop": 1, "between_forms": ["L", "K"], "atoms_that_move_A": [["Cu", 1.45], ["Al", 1.01], ["Al", 1.01]], "Cu_at_the_top": {"height_A": -4.71, "neighbours_A": {"Al": [2.38, 2.4, 2.44, 2.54, 2.6, 2.64], "Cu": [2.66, 2.67]}, "next_atom_beyond_those_A": 3.2, "Voronoi_volume_A3": 14.1}, "top_over_its_two_ends_eV": {"r²SCAN": [0.02, 0.06]}, "top_over_the_lowest_form_eV": {"r²SCAN": 0.88}}, {"hop": 2, "between_forms": ["J", "H"], "atoms_that_move_A": [["Cu", 2.37], ["Al", 1.55], ["Al", 1.13]], "Cu_at_the_top": {"height_A": -2.94, "neighbours_A": {"Al": [2.37, 2.38, 2.46, 2.63], "Cu": [2.45, 2.47, 2.64]}, "next_atom_beyond_those_A": 3.37, "Voronoi_volume_A3": 14.7}, "top_over_its_two_ends_eV": {"r²SCAN": [0.15, 0.65]}, "top_over_the_lowest_form_eV": {"r²SCAN": 0.96}}, {"hop": 3, "between_forms": ["H", "L"], "atoms_that_move_A": [["Cu", 2.46], ["Al", 1.96], ["Al", 1.0]], "Cu_at_the_top": {"height_A": -4.71, "neighbours_A": {"Al": [2.4, 2.4, 2.44, 2.54, 2.64, 2.79], "Cu": [2.68, 2.77]}, "next_atom_beyond_those_A": 3.06, "Voronoi_volume_A3": 14.6}, "top": "A saddle that converged only to 0.24 eV/Å.", "top_over_its_two_ends_eV": {"r²SCAN": [0.73, 0.19]}, "top_over_the_lowest_form_eV": {"r²SCAN": 1.05}}, {"hop": 4, "between_forms": ["K", "C"], "atoms_that_move_A": [["Cu", 2.58], ["Al", 1.0], ["Al", 0.95], ["Al", 0.9], ["Al", 0.86]], "Cu_at_the_top": {"height_A": -3.18, "neighbours_A": {"Al": [2.34, 2.38, 2.42, 2.56, 2.69], "Cu": [2.53, 2.55]}, "next_atom_beyond_those_A": 3.03, "Voronoi_volume_A3": 14.2}, "top_over_its_two_ends_eV": {"r²SCAN": [0.35, 1.12]}, "top_over_the_lowest_form_eV": {"r²SCAN": 1.17}}], "lowest_route_along_[010]": {"hops_in_a_repeat": 8, "repeat_A": {"[010]": 6.0, "[-100]": 6.0}, "highest_hop": 4, "migration_barrier_eV": {"r²SCAN": 1.17, "PBEsol": 1.05, "RPBE": 0.95}}, "lowest_route_along_[-100]": {"hops_in_a_repeat": 8, "repeat_A": {"[010]": 6.0, "[-100]": 6.0}, "highest_hop": 4, "migration_barrier_eV": {"r²SCAN": 1.17, "PBEsol": 1.05, "RPBE": 0.95}}}], "result": {"in the perfect crystal": {"migration_barrier_eV": {"r²SCAN": 0.84, "PBEsol": 0.78, "RPBE": 0.66}}, "along [010]": {"migration_barrier_eV": {"r²SCAN": 1.17, "PBEsol": 1.05, "RPBE": 0.95}}, "along [-100]": {"migration_barrier_eV": {"r²SCAN": 1.17, "PBEsol": 1.05, "RPBE": 0.95}}, "segregation_energy_eV_negative_if_bound": {"r²SCAN": -0.7, "PBEsol": -0.61, "RPBE": -0.52}, "easiest_top_over_the_lowest_state_in_the_perfect_crystal_eV": {"r²SCAN": 0.48, "PBEsol": 0.44, "RPBE": 0.43}, "easiest_direction_less_the_perfect_crystal_eV": {"r²SCAN": 0.34, "PBEsol": 0.27, "RPBE": 0.29}, "agreement": "The methods agree on the sign. In r²SCAN, PBEsol and RPBE the migration barrier is higher along the interface. They span 0.07 eV, or 21% of the largest.", "with_the_segregation_energy_counted": {"about": "That difference plus the segregation energy is the change in the activation energy of the flux that this defect carries, while it's dilute and in equilibrium with the perfect crystal. A strongly bound one soon fills its sites, and then gains less. Another defect may carry more.", "easiest_direction_less_the_perfect_crystal_eV": {"r²SCAN": -0.36, "PBEsol": -0.34, "RPBE": -0.23}, "agreement": "The methods agree on the sign. In r²SCAN, PBEsol and RPBE that flux has a lower activation energy along the interface. They span 0.13 eV, or 36% of the largest."}, "log10_rates": {"about": "The common logarithm of (kT/h) exp(−E/kT), per second, with that migration barrier as E. The prefactor is assumed, and entropies and correlation are left out, so it may be off by a few powers of ten. It's for a defect that is already there.", "at_100_C": {"easiest direction": {"r²SCAN": -2.9, "PBEsol": -1.3, "RPBE": 0.1, "spread": 3.0}, "perfect crystal": {"r²SCAN": 1.5, "PBEsol": 2.4, "RPBE": 4.0, "spread": 2.5}}, "at_400_C": {"easiest direction": {"r²SCAN": 4.4, "PBEsol": 5.3, "RPBE": 6.0, "spread": 1.6}, "perfect crystal": {"r²SCAN": 6.9, "PBEsol": 7.3, "RPBE": 8.2, "spread": 1.3}}}}, "structures": {"of": "the Cu vacancy, at the interface, relaxed in r²SCAN", "cell_A": [[6.0007, 6.0007, 0.0], [-12.0015, 6.0007, 0.0], [-0.9272, -0.064, 23.9931]], "interface_at_z_A": 12.0, "symbols": "Al Al Al Al Al Al Al Al Al Al Al Al N N N N N N N N N N N N N N N Ta Ta Ta Ta Ta Ta Ta Ta Ta Ta Ta Ta Ta Ta Ta Cu Cu Cu Cu Cu Cu Al Al Al Al Al Al Al Al Al Al Al Al Al Al Al Al Al Al Al Al Al Al Al Al Al Al Al Al Al Al Al Al Al Al Al Al Al Al Al Al Al Al Al Al Al Al Al Al Ta Ta Ta Ta Ta Ta Ta Ta Ta Ta Ta Ta Ta Ta Ta N N N N N N N N N N N N N N N Ta Ta Ta Ta Ta Ta Ta Ta Ta Ta Ta Ta Ta Ta Ta N N N N N N N N N N N N N N N Ta Ta Ta Ta Ta Ta Ta Ta Ta Ta Ta Ta Ta Ta Ta Al Al Cu Cu Cu Cu Cu Cu Cu Cu Cu Cu Cu Cu Cu Cu Cu Cu Cu Cu Cu Cu Cu Cu Cu Cu", "lowest_form_A": [[-3.83, 6.52, 0.21], [-0.23, 8.9, 1.35], [-1.0, 6.49, 0.24], [-4.47, 9.22, 0.33], [-8.41, 5.08, 0.23], [-7.11, 9.76, 0.19], [-6.54, 7.14, 0.32], [2.37, 4.18, 0.43], [1.74, 6.92, 0.22], [0.64, 2.03, 0.43], [4.48, 6.3, 0.42], [-3.81, 3.68, 0.26], [0.07, 7.65, 20.4], [0.88, 4.84, 20.41], [-2.72, 8.46, 20.39], [-1.93, 5.66, 20.37], [-1.14, 2.86, 20.42], [-5.54, 9.25, 20.35], [-4.74, 6.47, 20.36], [-3.93, 3.65, 20.37], [2.88, 6.84, 20.41], [-8.33, 10.06, 20.38], [-7.52, 7.26, 20.35], [-6.74, 4.45, 20.39], [-10.32, 8.06, 20.36], [-9.53, 5.26, 20.32], [-12.33, 6.05, 20.37], [-4.31, 2.05, 21.84], [2.48, 5.23, 21.94], [-1.12, 8.83, 21.93], [-0.34, 6.02, 21.84], [0.49, 3.23, 21.89], [-3.97, 9.68, 21.79], [-3.15, 6.85, 21.8], [-2.37, 4.08, 21.85], [-1.52, 1.22, 21.89], [-6.73, 10.42, 21.82], [-5.95, 7.66, 21.87], [-5.14, 4.86, 21.81], [-8.71, 8.44, 21.81], [-7.97, 5.68, 21.79], [-10.72, 6.43, 21.77], [-6.84, 4.75, 23.86], [-3.06, 8.53, 23.86], [-11.8, 5.64, 23.96], [-9.94, 7.49, 23.96], [0.02, 4.35, 0.05], [-1.68, 2.67, 0.04], [-7.71, 4.42, 3.27], [-3.27, 6.04, 3.35], [-4.57, 3.23, 3.38], [-6.45, 7.3, 3.28], [-7.72, 10.42, 3.28], [-9.69, 6.37, 2.53], [-4.5, 9.25, 3.28], [-0.61, 1.23, 3.03], [-1.33, 4.01, 2.45], [2.46, 6.24, 3.46], [1.46, 3.25, 3.04], [-0.51, 7.28, 3.44], [-4.61, 7.4, 5.56], [-6.49, 3.23, 5.6], [-1.58, 6.22, 5.75], [-3.58, 10.25, 5.74], [-10.64, 7.36, 5.47], [-6.58, 9.3, 5.38], [-7.65, 6.12, 5.63], [2.49, 4.3, 5.57], [1.42, 7.3, 5.73], [-0.55, 3.25, 5.8], [4.39, 6.35, 5.64], [-3.46, 4.33, 5.56], [-7.4, 4.35, 7.98], [-0.39, 0.14, 10.9], [-5.02, 2.75, 8.04], [-6.74, 7.08, 8.16], [-7.67, 10.29, 7.85], [-9.54, 6.23, 7.96], [-4.0, 7.16, 8.46], [-0.71, 1.22, 8.24], [-3.02, 4.63, 8.17], [2.43, 6.28, 8.14], [1.47, 3.16, 7.9], [-0.99, 6.67, 8.37], [-7.5, 7.2, 10.88], [-6.9, 4.42, 10.83], [-2.72, 8.37, 10.84], [-5.48, 9.26, 10.78], [1.66, 2.06, 10.82], [-8.34, 10.06, 10.8], [-9.61, 5.29, 10.83], [0.82, 4.8, 10.74], [0.03, 7.64, 10.77], [-1.16, 2.85, 10.79], [2.78, 6.83, 10.78], [-1.9, 5.6, 10.76], [-4.34, 2.04, 13.09], [2.47, 5.24, 13.09], [-1.13, 8.83, 13.1], [-0.32, 6.03, 13.1], [0.47, 3.23, 13.09], [-3.92, 9.64, 13.13], [-3.12, 6.83, 13.12], [-2.33, 4.04, 13.09], [-1.55, 1.25, 13.11], [-6.73, 10.44, 13.11], [-5.93, 7.66, 13.11], [-5.14, 4.84, 13.14], [-8.73, 8.44, 13.14], [-7.93, 5.64, 13.1], [-10.73, 6.44, 13.11], [0.06, 7.65, 14.58], [0.87, 4.85, 14.57], [-2.73, 8.45, 14.58], [-1.93, 5.65, 14.58], [-1.14, 2.85, 14.58], [-5.54, 9.26, 14.58], [-4.74, 6.46, 14.58], [-3.94, 3.65, 14.57], [2.86, 6.85, 14.57], [-8.34, 10.06, 14.58], [-7.53, 7.25, 14.58], [-6.74, 4.45, 14.58], [-10.34, 8.06, 14.58], [-9.54, 5.26, 14.58], [-12.35, 6.06, 14.58], [-4.33, 2.05, 16.02], [2.47, 5.25, 16.02], [-1.13, 8.84, 16.02], [-0.33, 6.04, 16.02], [0.46, 3.25, 16.02], [-3.93, 9.65, 16.02], [-3.13, 6.84, 16.02], [-2.33, 4.05, 16.02], [-1.54, 1.25, 16.02], [-6.74, 10.45, 16.02], [-5.93, 7.65, 16.02], [-5.13, 4.84, 16.02], [-8.73, 8.45, 16.02], [-7.93, 5.65, 16.02], [-10.74, 6.45, 16.02], [0.07, 7.65, 17.48], [0.87, 4.85, 17.49], [-2.73, 8.45, 17.48], [-1.93, 5.65, 17.48], [-1.14, 2.85, 17.49], [-5.54, 9.25, 17.47], [-4.73, 6.45, 17.47], [-3.93, 3.65, 17.48], [2.87, 6.85, 17.49], [-8.34, 10.06, 17.48], [-7.53, 7.25, 17.47], [-6.73, 4.45, 17.48], [-10.34, 8.06, 17.47], [-9.54, 5.25, 17.46], [-12.34, 6.06, 17.47], [-4.33, 2.05, 18.94], [2.47, 5.25, 18.95], [-1.13, 8.85, 18.95], [-0.33, 6.05, 18.94], [0.47, 3.25, 18.95], [-3.93, 9.65, 18.91], [-3.13, 6.85, 18.93], [-2.33, 4.05, 18.94], [-1.53, 1.25, 18.95], [-6.73, 10.45, 18.92], [-5.93, 7.65, 18.92], [-5.13, 4.85, 18.93], [-8.73, 8.45, 18.92], [-7.93, 5.65, 18.91], [-10.73, 6.45, 18.91], [-4.77, 6.51, 10.93], [-3.99, 3.66, 10.83], [-2.6, 8.08, 2.1], [-5.34, 5.34, 2.07], [-8.22, 8.46, 1.95], [-5.79, 10.91, 1.94], [-2.84, 2.04, 2.0], [0.63, 5.53, 2.02], [-5.55, 5.29, 4.44], [-2.53, 8.26, 4.5], [-5.51, 11.34, 4.27], [-8.6, 8.16, 4.27], [0.38, 5.18, 4.43], [-2.5, 2.33, 4.43], [-2.48, 8.3, 6.98], [-5.41, 5.34, 6.81], [-8.55, 8.22, 6.66], [-5.6, 11.39, 6.68], [-2.62, 2.4, 7.03], [0.5, 5.26, 6.91], [-5.27, 5.0, 9.15], [-3.52, 9.7, 8.91], [-5.56, 11.04, 9.0], [-8.64, 8.3, 9.1], [-0.75, 3.85, 8.57], [-5.33, 9.0, 7.44]], "top_of_the_easiest_route_A": [[-3.83, 6.52, 0.21], [-0.23, 8.9, 1.35], [-1.0, 6.49, 0.24], [-4.47, 9.22, 0.33], [-8.41, 5.08, 0.23], [-7.11, 9.76, 0.19], [-6.54, 7.14, 0.32], [2.37, 4.18, 0.43], [1.74, 6.92, 0.22], [0.64, 2.03, 0.43], [4.48, 6.3, 0.42], [-3.81, 3.68, 0.26], [0.07, 7.65, 20.4], [0.88, 4.84, 20.41], [-2.72, 8.46, 20.39], [-1.93, 5.66, 20.37], [-1.14, 2.86, 20.42], [-5.54, 9.25, 20.35], [-4.74, 6.47, 20.36], [-3.93, 3.65, 20.37], [2.88, 6.84, 20.41], [-8.33, 10.06, 20.38], [-7.52, 7.26, 20.35], [-6.74, 4.45, 20.39], [-10.32, 8.06, 20.36], [-9.53, 5.26, 20.32], [-12.33, 6.05, 20.37], [-4.31, 2.05, 21.84], [2.48, 5.23, 21.94], [-1.12, 8.83, 21.93], [-0.34, 6.02, 21.84], [0.49, 3.23, 21.89], [-3.97, 9.68, 21.79], [-3.15, 6.85, 21.8], [-2.37, 4.08, 21.85], [-1.52, 1.22, 21.89], [-6.73, 10.42, 21.82], [-5.95, 7.66, 21.87], [-5.14, 4.86, 21.81], [-8.71, 8.44, 21.81], [-7.97, 5.68, 21.79], [-10.72, 6.43, 21.77], [-6.84, 4.75, 23.86], [-3.06, 8.53, 23.86], [-11.8, 5.64, 23.96], [-9.94, 7.49, 23.96], [0.02, 4.35, 0.05], [-1.68, 2.67, 0.04], [-7.66, 4.33, 3.22], [-3.23, 5.92, 3.37], [-4.52, 3.17, 3.4], [-6.47, 7.18, 3.26], [-7.68, 10.3, 3.34], [-9.65, 6.29, 2.56], [-4.56, 9.05, 3.15], [-0.54, 1.16, 3.0], [-1.3, 3.94, 2.47], [2.51, 6.16, 3.42], [1.5, 3.2, 3.07], [-0.46, 7.22, 3.43], [-4.54, 7.23, 5.57], [-6.47, 3.13, 5.61], [-1.52, 6.15, 5.73], [-3.56, 10.14, 5.35], [-10.6, 7.17, 5.44], [-6.56, 9.07, 5.43], [-7.56, 6.07, 5.56], [2.52, 4.14, 5.65], [1.47, 7.24, 5.7], [-0.38, 3.16, 5.54], [4.44, 6.13, 5.52], [-3.38, 4.27, 5.63], [-7.05, 3.57, 8.35], [-0.35, 0.14, 10.82], [-4.34, 3.1, 7.94], [-6.77, 6.96, 8.24], [-7.46, 10.0, 7.98], [-9.12, 5.31, 7.55], [-3.83, 6.78, 8.35], [-0.27, 1.19, 7.88], [-1.13, 4.02, 8.3], [2.64, 6.1, 8.01], [1.77, 3.46, 8.32], [-0.88, 6.79, 8.35], [-7.61, 7.28, 10.79], [-6.9, 4.48, 10.89], [-2.65, 8.35, 10.93], [-5.53, 9.27, 10.74], [1.68, 2.16, 10.91], [-8.36, 10.07, 10.77], [-9.6, 5.32, 10.79], [0.85, 4.85, 10.8], [0.04, 7.68, 10.83], [-1.12, 2.95, 10.88], [2.77, 6.83, 10.86], [-1.92, 5.67, 10.78], [-4.34, 2.06, 13.11], [2.48, 5.26, 13.11], [-1.12, 8.85, 13.14], [-0.32, 6.05, 13.13], [0.47, 3.26, 13.12], [-3.93, 9.66, 13.13], [-3.12, 6.84, 13.14], [-2.34, 4.07, 13.11], [-1.53, 1.26, 13.12], [-6.72, 10.47, 13.1], [-5.93, 7.67, 13.09], [-5.13, 4.86, 13.11], [-8.72, 8.47, 13.12], [-7.93, 5.67, 13.1], [-10.73, 6.46, 13.12], [0.07, 7.66, 14.6], [0.87, 4.86, 14.59], [-2.74, 8.47, 14.59], [-1.93, 5.66, 14.6], [-1.14, 2.87, 14.59], [-5.54, 9.27, 14.58], [-4.74, 6.46, 14.58], [-3.94, 3.66, 14.59], [2.86, 6.87, 14.59], [-8.34, 10.07, 14.58], [-7.53, 7.27, 14.58], [-6.74, 4.47, 14.58], [-10.33, 8.08, 14.59], [-9.54, 5.27, 14.58], [-12.34, 6.07, 14.58], [-4.33, 2.06, 16.03], [2.47, 5.26, 16.03], [-1.13, 8.86, 16.03], [-0.33, 6.06, 16.04], [0.47, 3.26, 16.04], [-3.93, 9.66, 16.02], [-3.13, 6.86, 16.03], [-2.33, 4.06, 16.03], [-1.53, 1.26, 16.03], [-6.73, 10.46, 16.02], [-5.93, 7.66, 16.01], [-5.13, 4.86, 16.02], [-8.73, 8.46, 16.02], [-7.93, 5.66, 16.02], [-10.73, 6.46, 16.02], [0.07, 7.66, 17.49], [0.87, 4.86, 17.5], [-2.73, 8.46, 17.48], [-1.93, 5.66, 17.49], [-1.13, 2.86, 17.49], [-5.54, 9.26, 17.47], [-4.74, 6.46, 17.48], [-3.93, 3.66, 17.48], [2.87, 6.86, 17.5], [-8.34, 10.06, 17.48], [-7.53, 7.26, 17.47], [-6.73, 4.46, 17.48], [-10.34, 8.06, 17.48], [-9.53, 5.26, 17.46], [-12.34, 6.06, 17.48], [-4.33, 2.05, 18.95], [2.47, 5.25, 18.96], [-1.13, 8.85, 18.95], [-0.33, 6.05, 18.95], [0.47, 3.26, 18.95], [-3.93, 9.65, 18.91], [-3.13, 6.86, 18.93], [-2.33, 4.05, 18.94], [-1.53, 1.25, 18.95], [-6.73, 10.46, 18.92], [-5.93, 7.66, 18.92], [-5.13, 4.85, 18.93], [-8.73, 8.46, 18.92], [-7.93, 5.65, 18.91], [-10.73, 6.46, 18.91], [-4.74, 6.58, 10.89], [-3.83, 3.56, 10.75], [-2.54, 7.91, 2.06], [-5.3, 5.26, 2.08], [-8.24, 8.42, 1.97], [-5.8, 10.85, 1.9], [-2.84, 1.98, 1.97], [0.65, 5.48, 2.02], [-5.5, 5.19, 4.47], [-2.51, 8.16, 4.43], [-5.49, 11.2, 4.2], [-8.57, 8.07, 4.33], [0.48, 5.16, 4.43], [-2.42, 2.25, 4.32], [-2.52, 8.22, 6.91], [-5.47, 5.16, 6.86], [-8.62, 8.03, 6.82], [-5.56, 11.15, 6.58], [-2.38, 2.24, 6.71], [0.54, 5.2, 6.94], [-5.25, 4.98, 9.23], [-3.48, 9.39, 9.02], [-5.33, 11.02, 8.92], [2.11, 1.12, 8.82], [-2.35, 2.04, 9.04], [-5.2, 8.84, 7.44]]}, "run_times": ["search for forms and paths on the learned potential PET-MAD (197 atoms): 11,218 s on 16 vCPUs (Intel Xeon).", "r²SCAN relaxations of forms, paths and saddles in the DFT code, 25 runs (197 atoms): 397 to 10,239 s each on 16 vCPUs (AMD EPYC, AMD EPYC 9755, Intel Xeon, Intel Xeon 6975P-C, Intel Xeon Platinum 8259CL).", "search for forms and paths on the learned potential PET-MAD, 8 runs (95 to 197 atoms): 2 to 2,140 s each on 8 vCPUs (AMD EPYC, Intel Xeon).", "r²SCAN single point, with a search for lower electronic states, in the DFT code, 17 runs (197 to 198 atoms): 59 to 87 s each on one H100.", "PBEsol stresses of the perfect crystal, for its lattice, in the DFT code (6 atoms): 51 s on 16 vCPUs (AMD EPYC).", "PBEsol single point, with a search for lower electronic states, in the DFT code, 3 runs (197 atoms): 33 to 39 s each on one H100.", "RPBE stresses of the perfect crystal, for its lattice, in the DFT code (6 atoms): 49 s on 16 vCPUs (AMD EPYC).", "RPBE single point, with a search for lower electronic states, in the DFT code, 3 runs (197 atoms): 32 to 39 s each on one H100.", "PBEsol single point, with a search for lower electronic states, in the DFT code (198 atoms): 676 s on 16 vCPUs (AMD EPYC).", "RPBE single point, with a search for lower electronic states, in the DFT code (198 atoms): 931 s on 16 vCPUs (AMD EPYC).", "r²SCAN relaxations of forms, paths and saddles in the DFT code, 6 runs (95 atoms): 302 to 798 s each on 8 vCPUs (AMD EPYC, Intel Xeon).", "r²SCAN single point, with a search for lower electronic states, in the DFT code, 8 runs (95 to 96 atoms): 289 to 665 s each on 8 vCPUs (AMD EPYC).", "PBEsol single point, with a search for lower electronic states, in the DFT code, 3 runs (95 to 96 atoms): 228 to 245 s each on 8 vCPUs (AMD EPYC).", "RPBE single point, with a search for lower electronic states, in the DFT code, 3 runs (95 to 96 atoms): 230 to 287 s each on 8 vCPUs (AMD EPYC, Intel Xeon)."]}